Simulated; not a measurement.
{"formula": "Ti10Ga6C", "space_group": "P-31m", "property": "plasma frequency and Fermi velocity", "method": {"name": "r²SCAN", "program": "The DFT code and BoltzTraP2 26.3.1", "known_error": "In our tests on 28 metals, its plasma frequencies missed the measured ones by 13% in the median and were mostly too high, most of all in the magnets Fe and FeSn, at 1.7 and 2.6 times the measured."}, "notes": ["BoltzTraP2 interpolated the bands from 256 irreducible k-points. The sums over the Fermi surface are at 300 K, without spin–orbit coupling. The plasma frequency is Drude's, unscreened. All electrons are taken to have one mean free path λ, which isn't calculated. Correlations that make electrons heavier are left out.", "These are the figures of the magnetic order that is given, and can change much with that order.", "The remaining notes are on the crystal's structure and ground state.", "r²SCAN can give a metal moments that are too large, or that the real one lacks, and can choose the wrong order."], "values": {"plasma_frequency_eV": 1.79, "rms_fermi_velocity_1e5_m_per_s": 1.62, "resistivity_times_mean_free_path_1e-16_ohm_m2": 28.5, "lowest_plasma_frequency_eV": 1.59, "highest_plasma_frequency_eV": 2.12, "resistivity_times_mean_free_path_along_best_axis_1e-16_ohm_m2": 19.6, "resistivity_times_mean_free_path_along_worst_axis_1e-16_ohm_m2": 36.8}, "structure": {"cell": {"a": 7.579, "c": 5.313}, "sites": [["Ti", "2c", "1/3", "2/3", 0], ["Ti", "2d", "1/3", "2/3", 0.5], ["Ti", "6k", 0.2311, 0, 0.2378], ["Ga", "6k", 0.399, 0, 0.7448], ["C", "1a", 0, 0, 0]], "relaxed_in": "r²SCAN", "starting_structure": "a guess, made by putting other elements into another crystal's structure, and relaxing or resizing it with learned potentials"}, "ground_state": {"method": "r²SCAN", "program": "dft", "energy_above_hull_meV_per_atom": 0, "magnetic_order": "antiferromagnetic"}, "notes_on_the_results": {"notes": ["The plasma frequency is 1.59 eV in the ab plane and 2.12 along c, with a root mean square of 1.79.", "The resistivity times λ is 36.8 × 10⁻¹⁶ Ω m² in the ab plane and 19.6 along c, with a harmonic mean of 28.5."]}, "run_times": {"this_property": ["r²SCAN single point with band energies, 5 runs (17 atoms, 384 k-points, spin-polarised): from 50 s (bands at 44 k-points) to 2.1 min (bands at 320 k-points) on 16 vCPUs (AMD EPYC), summing to 7.5 min.", "BoltzTraP2, band interpolation and Boltzmann transport, 3 runs (17 atoms, 18 bands): from 4 s (44 irreducible k-points) to 7 s (256 irreducible k-points) on 4 vCPUs (Intel Xeon), summing to 15 s.", "Together these used 2.0 vCPU-hours."]}}